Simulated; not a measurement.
{"film": "amorphous In–Ga–Zn oxide (In:Ga:Zn = 1:4:1)", "defect": "one added F", "series": "Added F atoms in amorphous In–Ga–Zn oxide (In:Ga:Zn = 1:4:1), from site to site", "method": "Plane-wave PAW DFT in our DFT code, at the one k-point (¼, ¼, ¼) and at the film's own fixed lattice. r²SCAN found the structures, with the middle of a smooth cutoff at 330 eV in the searches and then at 540 eV. HSE06, DD-PBE0 and HISS are single points at those structures, at 510 eV. DD-PBE0 has 1/ε∞ = 0.294 of exact exchange, by the film's calculated ε∞, and HISS is a double range-separated hybrid. An even number of electrons was relaxed without spin, and then tested for a lower magnetic state in r²SCAN, but not in the hybrids. \"HSE06, relaxed\" is no single point, but has each structure converged again in HSE06. At each charge DFT relaxed starting structures about the site. Where a first round of those gave a form of the wanted sort, with an even number of electrons, a learned potential proposed more. The lowest form of that sort was taken, which needn't be the lowest in the cell. Where hops were searched, it then settled, step by step, into any lower minimum that it reaches with its charge kept, either over less than 0.2 eV or, if that minimum is no hop away, by a way no higher than its lowest hop. The film wasn't annealed about it. Only the ion F⁻ was searched, between the film's atoms or in the place of an O that it pushes out. The first starts lay within about 3.5 Å of the chosen O, and were followed wherever they relaxed to. A hop moves the defect by over 1.5 Å, or changes which anions are bonded to each other. It keeps its charge all the way, and in r²SCAN has a barrier back of at least 0.15 eV. Ways on which the charge leaves for a band weren't aimed at, and don't count. A move of under 2.5 Å counts only if the ion both loses a metal and gains one. Changing places with an O was hardly searched. A hop may only cross the void that it's in, and leaving that can take several times as much, so the lowest doesn't show how mobile it is. A hop's barrier is r²SCAN's highest saddle over the start, with no zero-point energy or correction for images. Where it has several, those within 0.1 eV of that one were tested too, and some lower ones, as where its prefactor is large. Its rate adds the waiting time over any of them that lengthens the wait by a quarter or more in some method. An untested one may still be the slowest. A rate is along that one way, and counts no time in any minimum but the start. A hop's end may fall further. A single hop may be undone, so these aren't the activation energies of diffusion. Climbing-image nudged elastic bands (NEBs) ran towards the likeliest neighbouring minima. A saddle was sought at each hump, and any that converged was relaxed down both sides, until saddles, or NEBs with no hump, joined the two ends, or a few rounds had run. The lowest hops found are given, with each sort of end in turn. Rates are from harmonic transition-state theory with quantum modes and no thermal expansion, times Skodje and Truhlar's tunnelling factor for a parabolic barrier. A prefactor is one saddle's rate divided by exp(−barrier/kT), so it includes the zero-point energy, which the barrier leaves out. Every method's rate has r²SCAN's prefactor, in which any other mode within 15 cm⁻¹ of zero counts as 15. The modes are the whole cell's, at the lower cutoff. Structures and charges are r²SCAN's. A way that was still unjoined after a few rounds of NEBs was dropped, unless those put it under every joined hop, in which case more were run. In, Ga and Zn count as bonded to O, F or N within 2.65, 2.35 and 2.5 Å, and to Cl within 0.35 more. Two anions are bonded within 2.1 Å, or 2.3 with Cl. A metal's count of O leaves out an added O₂. Its bond to O is broken or made if it passes that length by 0.15 Å on both sides.", "film's_making": "The film is modelled by 8 cubic, periodic and stoichiometric cells of 174 atoms, with no surface and no hydrogen of their own. A learned potential cooled each from a melt, at 10 K/ps from 1,900 to 700 K, at no pressure. r²SCAN relaxed the cells to zero pressure, though a cube keeps a shear stress of about 1 GPa, and aged them: it put a vacancy (neutral, and +2) or a proton at each O, or a hydride beside each metal atom, relaxed, undid that and relaxed again, and kept any form that was over 0.04 eV lower with no O–O or metal–metal bond. A wider search can still find lower ones. A sputtered or ALD film isn't made so, and its structure may differ.", "known_errors": "At 14 sites of seven such defects in two compositions, r²SCAN's search was repeated with about twice the starts and paths. Two, of F and Cl in an O's place, found lower starts and hadn't ended. Of the others' 14 lowest barriers, eight stayed within 0.05 eV, and six fell, by 3 to 23%, so a lower hop is often missed. Converged again in cells four times as large, in r²SCAN at the lower cutoff, 13 barriers moved by 0.06 eV (root mean square; 4% of their mean), and one of them by about 20%. Another, which moves 26 atoms, didn't converge there. At the same structures, 94 r²SCAN barriers, none of them O₂'s, differed in VASP by 0.05 eV (root mean square; 4% of their mean), and the oxide ion's by 9%. Against the RPA at the same structures, 131 barriers of F, Cl, N₂ and the oxide ion differed by 8% in r²SCAN, 4% in HSE06, 5% in DD-PBE0 and 14% in HISS (root mean squares, over their mean of 1.3 eV). These defects' prefactors weren't tested, and nor was the harmonic approximation.", "lab_check": "We know of no measured barrier or rate that is surely this defect's, so these values are unchecked.", "cell": {"atoms": "In12 Ga48 Zn12 O102", "side_Å": 12.82, "film's_density_g/cm³": 5.53}, "site": "cell 2, site 164, an O that was chosen at random, apart from its cell's others", "charges": [{"charge": "−1", "start": {"it_is": "a fluoride ion", "its_anions": [{"atom": "F", "its_metals_(and_how_many_O_each_has)": "Ga at 1.94 Å (4 O), Ga at 2.19 Å (4 O), In at 2.22 Å (5 O)", "Bader_charge_e": -0.81}]}, "search": "42 relaxations at neighbouring places, 44 NEBs and 57 saddles, some of which may be the same", "hops": [{"hop": "F moves to another place", "its_move_Å": 2.89, "its_metals": {"kept": "In", "lost": "Ga2", "gained": "InGa"}, "saddles_on_the_way": 4, "film's_change": {"furthest_move": "F by 2.89 Å", "move_over_0.5_Å": "1 F, 5 O and 2 Ga", "bonds_broken": "3 In–O, 3 Ga–O and 1 Zn–O", "bonds_made": "2 In–O and 1 Ga–O"}, "saddle": {"its_unstable_mode_moves_most": "F", "its_anions": [{"atom": "F", "its_metals_(and_how_many_O_each_has)": "In at 2.02 Å (5 O), In at 2.14 Å (5 O)", "Bader_charge_e": -0.79}], "atoms_within_3.5_Å_of_the_moving_F_xyz": "F 0.00 0.00 0.00; In -0.18 -1.40 -1.45; In -0.14 0.91 1.94; O -0.06 2.44 0.45; O -2.47 0.62 0.47; O 1.92 -0.32 1.72; Ga -1.66 2.05 -0.36; O 1.88 -1.73 -1.03; O -1.22 -2.52 0.14; Ga -2.50 -1.22 0.68; O 0.51 -0.20 -3.07; O -1.73 1.80 -2.16; O -2.14 -1.24 -2.25; In 3.25 -0.99 0.26", "imaginary_wavenumber_cm⁻¹": 84}, "end": {"it_is": "a fluoride ion", "its_anions": [{"atom": "F", "its_metals_(and_how_many_O_each_has)": "Ga at 2.09 Å (4 O), In at 2.14 Å (5 O), In at 2.14 Å (5 O)", "Bader_charge_e": -0.79}]}, "end_over_the_start_eV": {"r²SCAN": 0.63, "HSE06": 0.72, "DD-PBE0": 0.72, "HISS": 0.76, "HSE06, relaxed": 0.71}, "barrier_eV": {"r²SCAN": 1.04, "HSE06": 1.06, "DD-PBE0": 1.05, "HISS": 1.03, "HSE06, relaxed": 1.06}, "barrier's_range_across_methods": {"eV": 0.02, "percent_of_their_mean": 2}, "zero-point_change_eV": -0.01, "rates": {"100 °C": {"prefactor_THz": 51.0, "log10_of_the_rate_per_second": {"r²SCAN": -0.4, "HSE06": -0.5, "DD-PBE0": -0.5, "HISS": -0.2, "HSE06, relaxed": -0.5}, "range_in_decades": 0.3}, "250 °C": {"prefactor_THz": 54.0, "log10_of_the_rate_per_second": {"r²SCAN": 3.7, "HSE06": 3.6, "DD-PBE0": 3.6, "HISS": 3.8, "HSE06, relaxed": 3.6}, "range_in_decades": 0.2}, "400 °C": {"prefactor_THz": 55.0, "log10_of_the_rate_per_second": {"r²SCAN": 5.9, "HSE06": 5.8, "DD-PBE0": 5.9, "HISS": 6.0, "HSE06, relaxed": 5.8}, "range_in_decades": 0.2}}}, {"hop": "F moves to another place", "its_move_Å": 3.7, "its_metals": {"kept": "Ga", "lost": "InGa", "gained": "none"}, "saddles_on_the_way": 1, "film's_change": {"furthest_move": "F by 3.70 Å", "move_over_0.5_Å": "1 F, 1 Ga and 2 O", "bonds_broken": "1 Ga–O", "bonds_made": "1 Ga–O"}, "saddle": {"its_unstable_mode_moves_most": "F", "its_anions": [{"atom": "F", "its_metals_(and_how_many_O_each_has)": "Ga at 1.98 Å (4 O), In at 2.15 Å (5 O), Ga at 2.16 Å (4 O)", "Bader_charge_e": -0.81}], "atoms_within_3.5_Å_of_the_moving_F_xyz": "F 0.00 0.00 0.00; Ga 0.04 1.96 0.25; In 0.91 -1.94 -0.09; Ga -1.47 -0.17 -1.58; O -1.22 1.65 -1.09; O 1.31 1.48 1.45; O -1.02 -1.99 -1.06; O 0.28 -1.73 1.87; O 1.75 -0.93 -1.80; In 0.95 -0.03 2.96; Ga 2.50 0.80 -1.89; O -0.82 -0.45 -3.34", "imaginary_wavenumber_cm⁻¹": 105}, "end": {"it_is": "a fluoride ion", "its_anions": [{"atom": "F", "its_metals_(and_how_many_O_each_has)": "Ga at 1.83 Å (3 O)", "Bader_charge_e": -0.79}]}, "end_over_the_start_eV": {"r²SCAN": -0.44, "HSE06": -0.45, "DD-PBE0": -0.45, "HISS": -0.48, "HSE06, relaxed": -0.46}, "barrier_eV": {"r²SCAN": 1.11, "HSE06": 1.12, "DD-PBE0": 1.14, "HISS": 1.18, "HSE06, relaxed": 1.12}, "barrier's_range_across_methods": {"eV": 0.07, "percent_of_their_mean": 6}, "zero-point_change_eV": 0.0, "rates": {"100 °C": {"prefactor_THz": 8.3, "log10_of_the_rate_per_second": {"r²SCAN": -2.0, "HSE06": -2.3, "DD-PBE0": -2.4, "HISS": -3.0, "HSE06, relaxed": -2.2}, "range_in_decades": 1.0}, "250 °C": {"prefactor_THz": 8.6, "log10_of_the_rate_per_second": {"r²SCAN": 2.3, "HSE06": 2.1, "DD-PBE0": 2.0, "HISS": 1.6, "HSE06, relaxed": 2.1}, "range_in_decades": 0.7}, "400 °C": {"prefactor_THz": 8.7, "log10_of_the_rate_per_second": {"r²SCAN": 4.6, "HSE06": 4.5, "DD-PBE0": 4.4, "HISS": 4.1, "HSE06, relaxed": 4.5}, "range_in_decades": 0.5}}}], "barriers_of_the_other_hops_that_were_found,_in_r²SCAN_at_the_lower_cutoff_eV": [1.54, 1.66, 1.9, 2.0], "notes": ["While its hops were searched, it settled 0.12 eV under the first search's lowest form, in r²SCAN, and they start from there.", "r²SCAN's search also met a minimum 0.47 eV under the start, with the defect 4.1 Å away and 7 of the atoms moved by over 0.5 Å."]}], "note_on_the_runs": "A run of rough relaxations has up to four, with the time of all and the steps of the longest.", "run_times": ["rough r²SCAN relaxations of a search, in our DFT code, 12 runs (175 atoms): 151 to 1,238 s each on 4 vCPUs (AMD EPYC, AMD EPYC 9755, Intel Xeon).", "rough r²SCAN bands, with their saddles and descents, in our DFT code, 44 runs (175 atoms): 580 to 5,469 s each on 4 vCPUs (AMD EPYC, AMD EPYC 9755, Intel Xeon).", "r²SCAN saddle search and single point, in our DFT code, 2 runs (175 atoms): 297 to 354 s each on 8 vCPUs (AMD EPYC, Intel Xeon 6975P-C).", "single points in HSE06, DD-PBE0, HISS, with the search for lower states, in our DFT code, 4 runs (175 atoms): 39 to 46 s each on one H100.", "HSE06 saddle search and single point, in our DFT code, 2 runs (175 atoms): 27 to 38 s each on one H100.", "r²SCAN relaxation and single point, in our DFT code, 2 runs (175 atoms): 253 to 266 s each on 8 vCPUs (AMD EPYC, AMD EPYC 9755).", "HSE06 relaxation and single point, in our DFT code, 2 runs (175 atoms): 23 to 27 s each on one H100.", "the whole cell's rough r²SCAN force constants, by finite differences, in our DFT code, 3 runs (175 atoms): 211 to 257 s each on one H100."]}